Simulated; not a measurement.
{"formula": "Y2ZnPtO6", "space_group": "P2_1/c", "property": "Bader charges", "method": {"name": "r²SCAN, with Bader's analysis of the density", "program": "our DFT code", "known_error": "In our tests on over 100 crystals, our DFT code's and VASP's mean charges of an element differed by 0.01 e in the median, and by about 0.3 e at most, in perchlorates, where our DFT code's match a calculation with all the electrons."}, "notes": ["A Bader charge is not an oxidation state: in a salt it's usually smaller, and in an alloy it also counts how the atoms share the space.", "Our own script averages the atoms' charges, and gives any maximum of the density on a bond between two like atoms of a non-metal or metalloid to those atoms.", "The values leave out spin–orbit coupling.", "The remaining notes are on the crystal's structure and ground state.", "The gap of an oxide of Zn, Cd, In or tetravalent Sn in r²SCAN is often half the real one."], "values": {"mean_charges_e": {"Y": 2.25, "Zn": 1.37, "Pt": 1.51, "O": -1.23}, "mean_basin_volumes_Å3": {"Y": 12.1, "Zn": 8.3, "Pt": 12.2, "O": 11.9}}, "structure": {"cell": {"a": 5.311, "b": 5.719, "c": 9.277, "beta": 124.66}, "sites": [["Y", "4e", 0.273, 0.0772, 0.7495], ["Zn", "2a", 0, 0, 0], ["Pt", "2d", 0.5, 0, 0.5], ["O", "4e", 0.1281, 0.0485, 0.2529], ["O", "4e", 0.2481, 0.6895, 0.0599], ["O", "4e", 0.3823, 0.1968, 0.0618]], "relaxed_in": "r²SCAN", "starting_structure": "a guess, made by putting other elements into another crystal's structure, and relaxing or resizing it with learned potentials"}, "ground_state": {"method": "r²SCAN", "program": "our DFT code", "energy_above_hull_meV_per_atom": 43, "magnetic_order": "none"}, "run_times": {"this_property": ["Our DFT code, r²SCAN single point with Bader charges (20 atoms, 168 k-points): 12 s on 16 vCPUs (AMD EPYC)."]}}